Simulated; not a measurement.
{"property": "binding of a point defect to a dislocation", "host": "W", "host_structure": "bcc", "dislocation": "1/2⟨111⟩ edge dislocation", "burgers_vector": "1/2⟨111⟩, 2.73 Å long", "line": "⟨112⟩", "glide_plane": "{110}", "defect": "Au in place of W", "series": ["Substitutes for W, and its vacancy, at the 1/2⟨111⟩ edge dislocation in W, by defect", "Au in place of W at the dislocations of W, by dislocation", "Substitutional Au at the 1/2⟨111⟩ edge dislocation in bcc elements, by host"], "definition": "The defect's energy in the perfect crystal less that at its best place found at the core, each over the same cell without it, so that a positive value means attraction. The defect is defined by the atoms added and removed, and may take any shape.", "cell": "A periodic cell of 609 atoms, 7.7 Å long along the line, has two straight dislocations of opposite sign. Each lies 24 Å from the nearest other, and the cell was strained to cancel its mean normal stresses across the line, which leaves shear stresses of up to 0.2 GPa. One dislocation takes the defect.", "method": "Plane-wave PAW DFT in our DFT code, at 0 K, with no vibrations or spin–orbit coupling. Every run has a cutoff of 330 eV (the middle of its fade, and below the program's default for many elements), with our DFT code's larger frozen core for W, and Gaussian smearing of 0.25 eV. PBEsol relaxed the structures, at its own lattice. The values in r²SCAN and RPBE are single points on those, scaled to each one's own volume. Each supercell's energy follows our DFT code's search for lower electronic states, magnetic ones included. The reference is a perfect supercell of 216 atoms with the same length along the line. Forces are under 0.02 eV/Å, with the atoms over 11 Å across the line from the defect held, on a 1×1×2 k-mesh that is shifted by a quarter step. Half-shifted meshes of 2×2×8 and 3×3×8 in the two cells, run from the same moments with no new search, change PBEsol's binding by +0.08 eV, which is added to each method's value. They also decide between places within 0.08 eV.", "search": "At the core the learned potential PET-MAD made 48 relaxations, from unlike sites and from random leaps. DFT relaxed 5 structures: the lowest of those and some sites picked for their strain or bonding. The perfect crystal was searched likewise, with 1 in DFT.", "known_errors": "This kind of calculation narrowly missed its check against measurements. r²SCAN gave 9 of 13 bindings within a factor of 1.5 (median error 18%), while H in Al, N in Fe, O in Ta and Ag in Al were 36 to 70% too weak. Differences between like cases had 13 of 16 signs right, but a median error of 53%, where 50% was allowed. That covers only the hosts Al, Fe, Ni, Cu, Ag, Ta and W. In a test with embedded-atom potentials, this cell bound a vacancy 6% more strongly in W and 2% more strongly in Fe than a cell over twice as wide. In 5 DFT repeats, a line at least half as long again changed the binding by 0.015 eV (3%) on average. In 11 random cases, a search twice as wide and from another seed changed none by over 0.03 eV (3%). On nine bindings in Al, Cu, Mo and W, eight of them in smaller cells, r²SCAN in VASP differed by 0.012 eV (2%) on average, and by at most 0.035 eV (9%). On 27 in Al, Nb and Ta it differed by 0.029 eV (4%) on average, and most for Fe, whose moments differed too: by 0.12 eV (14%) in Ta, and by 0.23 eV in Nb, where our DFT code found no binding. In 58 tests of r²SCAN, PBEsol and RPBE on small cells, these settings gave forces within 0.5% of those at 600 eV with the default cores.", "binding_energy_eV": {"PBEsol": 1.42, "r²SCAN": 1.56, "RPBE": 1.47}, "agreement": "All find attraction. They span 0.14 eV, or 9% of their mean size.", "by_place": {"about": "PBEsol's binding at each unlike place that it relaxed, on the relaxations' mesh, plus the finer meshes' change of the best place's binding. So the other rows can be 0.1 eV off.", "columns": ["x from the core's middle (Å)", "y", "the clean site's volume (% over the crystal's)", "nearest atoms", "binding (eV)"], "rows": [[0.4, 1.8, 16.7, "12 W at 2.70–3.34 Å", 1.42], [1.4, 1.8, 14.0, "11 W at 2.67–3.28 Å", 1.33], [-1.1, -0.6, -2.9, "12 W at 2.55–3.15 Å", 1.04], [-4.7, -14.0, -0.1, "14 W at 2.77–3.15 Å", -0.02, "between the dislocations"], [-0.2, -2.9, -5.0, "14 W at 2.67–3.17 Å", -0.05]]}, "structures_in_PBEsol": {"about": "Of the main states. Atoms are given in Å from the guest, with z along the line, and at the core y normal to {110}. The crystal's nearest neighbours are 2.73 Å apart. A Löwdin charge depends on its basis, and suits only a comparison of the two places.", "clean_core": {"atoms_unlike_the_crystal's_by_common_neighbour_analysis_in_7.73_ang_of_line": {"other": 12}}, "at_the_core": {"ang_from_the_core's_middle": 1.8, "side": "away from the extra half-plane (stretched)", "clean_site's_Voronoi_volume_percent_over_the_crystal's": 16.7, "nearest_atoms": "12 W at 2.70–3.34 Å", "ang_off_its_site": 0.09, "host_atoms_that_moved_over_0.3_bonds": 0, "Lowdin_charge_e": 0.57, "moment_added_to_the_cell_muB": 0.0, "atoms": ["Au 0.00 0.00 0.00", "W 0.97 2.15 -1.31", "W -1.10 2.12 1.35", "W -0.52 -2.38 -1.26", "W 0.34 -2.38 1.34", "W 1.26 -0.08 2.67", "W -1.41 -0.09 -2.60", "W 1.92 2.13 1.31", "W 3.20 0.03 0.07", "W -2.06 2.12 -1.25", "W 1.99 -2.34 -1.18", "W -3.34 0.02 0.00", "W 2.22 0.01 -2.50", "W -2.17 -2.36 1.26", "W -2.36 -0.01 2.56", "W 2.84 -2.29 1.39", "W -3.02 -2.31 -1.32"]}, "in_the_perfect_crystal": {"nearest_atoms": "14 W at 2.78–3.13 Å", "ang_off_its_site": 0.0, "host_atoms_that_moved_over_0.3_bonds": 0, "Lowdin_charge_e": 0.66, "moment_added_to_the_cell_muB": 0.0, "atoms": ["Au 0.00 0.00 0.00", "W 0.93 -2.27 -1.31", "W 0.93 0.00 2.62", "W -0.93 2.27 1.31", "W -0.93 0.00 -2.62", "W 2.79 0.00 0.01", "W -0.93 -2.28 1.32", "W -2.79 0.00 -0.01", "W 0.92 2.28 -1.32", "W -1.81 0.00 2.53", "W 1.80 0.00 -2.53", "W -1.81 -2.21 -1.28", "W 1.81 2.21 1.28", "W 1.81 -2.21 1.28", "W -1.81 2.21 -1.28"]}}, "run_times": ["PBEsol relaxation of the host alone in the dipole's cell, with a search for lower electronic states, in our DFT code (609 atoms): 160 s on one H200.", "a search of a defect's sites and shapes, with the learned potential PET-MAD, 2 runs (216 to 609 atoms): 119 to 131 s each on 16 vCPUs (AMD EPYC, Intel Xeon).", "PBEsol relaxation of the defect in the dipole's cell, with a search for lower electronic states, in our DFT code, 5 runs (609 atoms): 124 to 137 s each on one H100.", "PBEsol single point of the host alone in the dipole's cell, on a finer mesh, in our DFT code (609 atoms): 91 s on one H200.", "PBEsol single point of the defect in the dipole's cell, on a finer mesh, in our DFT code (609 atoms): 91 s on one H100.", "r²SCAN single point of the defect in the dipole's cell, with a search for lower electronic states, in our DFT code (609 atoms): 197 s on one H100.", "r²SCAN single point of the host alone in the dipole's cell, with a search for lower electronic states, in our DFT code (609 atoms): 192 s on one H200.", "RPBE single point of the defect in the dipole's cell, with a search for lower electronic states, in our DFT code (609 atoms): 110 s on one H100.", "RPBE single point of the host alone in the dipole's cell, with a search for lower electronic states, in our DFT code (609 atoms): 109 s on one H200.", "PBEsol relaxation of the host alone in the perfect supercell, with a search for lower electronic states, in our DFT code (216 atoms): 879 s on 8 vCPUs (AMD EPYC).", "PBEsol relaxation of the defect in the perfect supercell, with a search for lower electronic states, in our DFT code (216 atoms): 23 s on one H100.", "PBEsol single point of the host alone in the perfect supercell, on a finer mesh, in our DFT code (216 atoms): 26 s on one H200.", "PBEsol single point of the defect in the perfect supercell, on a finer mesh, in our DFT code (216 atoms): 25 s on one H100.", "r²SCAN single point of the defect in the perfect supercell, with a search for lower electronic states, in our DFT code (216 atoms): 29 s on one H100.", "r²SCAN single point of the host alone in the perfect supercell, with a search for lower electronic states, in our DFT code (216 atoms): 1,447 s on 8 vCPUs (AMD EPYC).", "RPBE single point of the defect in the perfect supercell, with a search for lower electronic states, in our DFT code (216 atoms): 19 s on one H100.", "RPBE single point of the host alone in the perfect supercell, with a search for lower electronic states, in our DFT code (216 atoms): 934 s on 8 vCPUs (AMD EPYC)."]}